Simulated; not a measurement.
{"series": "Pairs of Mg on a site of Zr with a defect on a site of O in monoclinic ZrO2, at the charge 0", "what_changes": "the partner", "about": "These values are gathered from the members' own records, and the series may have further members that aren't given here. A pair of members is compared in the methods that have both. The methods disagree on it if two put it in opposite orders, each by more than any stated margin, and it's otherwise too close to tell if one is within that margin. Signs are counted likewise. A percentage is null where the mean size is within the margin. Agreement between methods doesn't show that they're right.", "quantities": [{"quantity": "the relaxation volume, in Å³", "methods_and_checks": ["Plane-wave PAW DFT, from supercells' stresses, with each method on its own lattice. Against measurements, and as a share of their mean size, HSE06 missed the volumes of 12 dopants in Si, Ge, GaAs and diamond by 20% on average, the pressure shifts of 16 levels in Si, Ge, GaAs and InP by 19%, and the traceless dipoles of 6 defects in Si and diamond by 26%, with every clear sign right. Most of those levels' shifts are largely the band's own. No other host was checked, and so no oxide or nitride."], "members": [{"member": "C on a site of O", "HSE06": 0.6, "DD-r²SCAN": 2.7, "r²SCAN": 2.8}, {"member": "N on a site of O", "HSE06": 0.1, "DD-r²SCAN": 1.8, "r²SCAN": 1.7}, {"member": "a vacancy of O", "HSE06": -2.0, "DD-r²SCAN": -1.0, "r²SCAN": -1.0}], "agreement": {"margin": 0.7, "all methods": {"on_each_member's_sign": {"agree": 1, "disagree": 0, "too_close_to_tell": 2}, "on_each_pair's_order": {"agree": 2, "disagree": 0, "too_close_to_tell": 1}}, "DD-r²SCAN against HSE06": {"on_each_member's_sign": {"agree": 1, "disagree": 0, "too_close_to_tell": 2}, "on_each_pair's_order": {"agree": 2, "disagree": 0, "too_close_to_tell": 1}, "mean_difference": 1.6, "mean_absolute_difference_as_percent_of_the_mean_size": 177.8, "mean_absolute_difference_in_changes_between_members_as_percent_of_their_mean_size": 42.3}, "r²SCAN against HSE06": {"on_each_member's_sign": {"agree": 1, "disagree": 0, "too_close_to_tell": 2}, "on_each_pair's_order": {"agree": 2, "disagree": 0, "too_close_to_tell": 1}, "mean_difference": 1.6, "mean_absolute_difference_as_percent_of_the_mean_size": 177.8, "mean_absolute_difference_in_changes_between_members_as_percent_of_their_mean_size": 46.2}}}]}